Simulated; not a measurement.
{"series": "Ordered monolayers: R–COOH → RCOO* + H*; bare α-Al₂O₃(0001); 3.41 molecules per nm²", "what_changes": "the tail", "about": "These values are gathered from the members' own records, and the series may have further members that aren't given here. A pair of members is compared in the methods that have both. The methods disagree on it if two put it in opposite orders, each by more than any stated margin, and it's otherwise too close to tell if one is within that margin. Signs are counted likewise. A percentage is null where the mean size is within the margin. Agreement between methods doesn't show that they're right.", "quantities": [{"quantity": "the energy of the equation, per molecule, in eV", "methods_and_checks": ["Plane-wave PAW DFT in VASP 6.6.1, at 0 K with no vibrations. rev-vdW-DF2 relaxed the structures, and r²SCAN+rVV10, optB88-vdW and BEEF-vdW are single points on those. These calculations missed our marks against measured monolayers, as their changes of work function are off by 69 to 87%, mostly too negative, and their energies are unchecked. A second, harder search of 55 random layers found a packing over 0.1 eV lower for 3 of them, by up to 0.3 eV (16%). It moved their changes of work function, which depend strongly on the packing, by about 0.14 eV (12%) on average, and by up to 1.6 eV."], "members": [{"member": "R = ethyl", "rev-vdW-DF2": -2.44, "r²SCAN+rVV10": -2.52, "optB88-vdW": -2.63, "BEEF-vdW": -2.29}, {"member": "R = butyl", "rev-vdW-DF2": -2.59, "r²SCAN+rVV10": -2.66, "optB88-vdW": -2.86, "BEEF-vdW": -2.45}, {"member": "R = 1H,1H,2H,2H-perfluorohexyl", "rev-vdW-DF2": -2.74, "r²SCAN+rVV10": -2.95, "optB88-vdW": -3.16, "BEEF-vdW": -2.67}, {"member": "R = pentafluorophenyl", "rev-vdW-DF2": -2.74, "r²SCAN+rVV10": -2.93, "optB88-vdW": -3.08, "BEEF-vdW": -2.58}, {"member": "R = phenyl", "rev-vdW-DF2": -2.65, "r²SCAN+rVV10": -2.77, "optB88-vdW": -2.91, "BEEF-vdW": -2.49}, {"member": "R = benzyl", "rev-vdW-DF2": -2.7, "r²SCAN+rVV10": -2.89, "optB88-vdW": -3.0, "BEEF-vdW": -2.3}, {"member": "R = octyl", "rev-vdW-DF2": -2.86, "r²SCAN+rVV10": -2.94, "optB88-vdW": -3.26, "BEEF-vdW": -2.69}, {"member": "R = 1H,1H,2H,2H-perfluorodecyl", "note": "One of the face's Al has moved by 1.6 Å under the layer, and the values include that change of the face.", "rev-vdW-DF2": -2.93, "r²SCAN+rVV10": -3.29, "optB88-vdW": -3.56, "BEEF-vdW": -2.99}, {"member": "R = 11-aminoundecyl", "rev-vdW-DF2": -3.24, "r²SCAN+rVV10": -3.35, "optB88-vdW": -3.77, "BEEF-vdW": -2.97}, {"member": "R = 11-hydroxyundecyl", "rev-vdW-DF2": -3.23, "r²SCAN+rVV10": -3.33, "optB88-vdW": -3.75, "BEEF-vdW": -2.97}, {"member": "R = undec-10-enyl", "rev-vdW-DF2": -3.12, "r²SCAN+rVV10": -3.21, "optB88-vdW": -3.6, "BEEF-vdW": -2.93}, {"member": "R = undecyl", "rev-vdW-DF2": -3.12, "r²SCAN+rVV10": -3.21, "optB88-vdW": -3.62, "BEEF-vdW": -2.86}, {"member": "R = 12,12,12-trifluorododecyl", "rev-vdW-DF2": -3.3, "r²SCAN+rVV10": -3.4, "optB88-vdW": -3.85, "BEEF-vdW": -3.11}, {"member": "R = biphenyl-4-yl", "rev-vdW-DF2": -2.95, "r²SCAN+rVV10": -3.05, "optB88-vdW": -3.33, "BEEF-vdW": -2.78}, {"member": "R = dodecyl", "rev-vdW-DF2": -3.22, "r²SCAN+rVV10": -3.31, "optB88-vdW": -3.75, "BEEF-vdW": -2.99}, {"member": "R = octadecyl", "rev-vdW-DF2": -3.76, "r²SCAN+rVV10": -3.83, "optB88-vdW": -4.51, "BEEF-vdW": -3.45}], "agreement": {"margin": 0.1, "all methods": {"on_each_member's_sign": {"agree": 16, "disagree": 0}, "on_each_pair's_order": {"agree": 87, "disagree": 3, "too_close_to_tell": 30}}, "r²SCAN+rVV10 against rev-vdW-DF2": {"on_each_member's_sign": {"agree": 16, "disagree": 0}, "on_each_pair's_order": {"agree": 92, "disagree": 0, "too_close_to_tell": 28}, "mean_difference": -0.128, "mean_absolute_difference_as_percent_of_the_mean_size": 4.3, "mean_absolute_difference_in_changes_between_members_as_percent_of_their_mean_size": 18.8}, "optB88-vdW against rev-vdW-DF2": {"on_each_member's_sign": {"agree": 16, "disagree": 0}, "on_each_pair's_order": {"agree": 98, "disagree": 0, "too_close_to_tell": 22}, "mean_difference": -0.441, "mean_absolute_difference_as_percent_of_the_mean_size": 14.8, "mean_absolute_difference_in_changes_between_members_as_percent_of_their_mean_size": 44.8}, "BEEF-vdW against rev-vdW-DF2": {"on_each_member's_sign": {"agree": 16, "disagree": 0}, "on_each_pair's_order": {"agree": 90, "disagree": 2, "too_close_to_tell": 28}, "mean_difference": 0.192, "mean_absolute_difference_as_percent_of_the_mean_size": 6.7, "mean_absolute_difference_in_changes_between_members_as_percent_of_their_mean_size": 29.3}}}, {"quantity": "the change of work function, in eV", "methods_and_checks": ["Plane-wave PAW DFT in VASP 6.6.1, at 0 K with no vibrations. rev-vdW-DF2 relaxed the structures, and r²SCAN+rVV10, optB88-vdW and BEEF-vdW are single points on those. These calculations missed our marks against measured monolayers, as their changes of work function are off by 69 to 87%, mostly too negative, and their energies are unchecked. A second, harder search of 55 random layers found a packing over 0.1 eV lower for 3 of them, by up to 0.3 eV (16%). It moved their changes of work function, which depend strongly on the packing, by about 0.14 eV (12%) on average, and by up to 1.6 eV."], "members": [{"member": "R = ethyl", "rev-vdW-DF2": -0.99, "r²SCAN+rVV10": -0.97, "optB88-vdW": -0.99, "BEEF-vdW": -0.92}, {"member": "R = butyl", "rev-vdW-DF2": -0.7, "r²SCAN+rVV10": -0.67, "optB88-vdW": -0.7, "BEEF-vdW": -0.64}, {"member": "R = 1H,1H,2H,2H-perfluorohexyl", "rev-vdW-DF2": 0.9, "r²SCAN+rVV10": 0.94, "optB88-vdW": 0.91, "BEEF-vdW": 0.98}, {"member": "R = pentafluorophenyl", "rev-vdW-DF2": 0.07, "r²SCAN+rVV10": 0.08, "optB88-vdW": 0.08, "BEEF-vdW": 0.16}, {"member": "R = phenyl", "rev-vdW-DF2": -1.26, "r²SCAN+rVV10": -1.24, "optB88-vdW": -1.27, "BEEF-vdW": -1.2}, {"member": "R = benzyl", "rev-vdW-DF2": -1.2, "r²SCAN+rVV10": -1.18, "optB88-vdW": -1.21, "BEEF-vdW": -1.13}, {"member": "R = octyl", "rev-vdW-DF2": -0.78, "r²SCAN+rVV10": -0.75, "optB88-vdW": -0.78, "BEEF-vdW": -0.7}, {"member": "R = 1H,1H,2H,2H-perfluorodecyl", "note": "One of the face's Al has moved by 1.6 Å under the layer, and the values include that change of the face.", "rev-vdW-DF2": 0.63, "r²SCAN+rVV10": 0.66, "optB88-vdW": 0.65, "BEEF-vdW": 0.73}, {"member": "R = 11-aminoundecyl", "rev-vdW-DF2": -1.4, "r²SCAN+rVV10": -1.38, "optB88-vdW": -1.4, "BEEF-vdW": -1.31}, {"member": "R = 11-hydroxyundecyl", "rev-vdW-DF2": -1.33, "r²SCAN+rVV10": -1.31, "optB88-vdW": -1.33, "BEEF-vdW": -1.25}, {"member": "R = undec-10-enyl", "rev-vdW-DF2": -0.63, "r²SCAN+rVV10": -0.6, "optB88-vdW": -0.63, "BEEF-vdW": -0.56}, {"member": "R = undecyl", "rev-vdW-DF2": -0.92, "r²SCAN+rVV10": -0.89, "optB88-vdW": -0.91, "BEEF-vdW": -0.84}, {"member": "R = 12,12,12-trifluorododecyl", "rev-vdW-DF2": 0.46, "r²SCAN+rVV10": 0.49, "optB88-vdW": 0.46, "BEEF-vdW": 0.54}, {"member": "R = biphenyl-4-yl", "rev-vdW-DF2": -1.33, "r²SCAN+rVV10": -1.31, "optB88-vdW": -1.34, "BEEF-vdW": -1.26}, {"member": "R = dodecyl", "rev-vdW-DF2": -0.81, "r²SCAN+rVV10": -0.79, "optB88-vdW": -0.81, "BEEF-vdW": -0.74}, {"member": "R = octadecyl", "rev-vdW-DF2": -0.76, "r²SCAN+rVV10": -0.73, "optB88-vdW": -0.76, "BEEF-vdW": -0.68}], "agreement": {"margin": 0.3, "all methods": {"on_each_member's_sign": {"agree": 15, "disagree": 0, "too_close_to_tell": 1}, "on_each_pair's_order": {"agree": 85, "disagree": 0, "too_close_to_tell": 35}}, "r²SCAN+rVV10 against rev-vdW-DF2": {"on_each_member's_sign": {"agree": 15, "disagree": 0, "too_close_to_tell": 1}, "on_each_pair's_order": {"agree": 85, "disagree": 0, "too_close_to_tell": 35}, "mean_difference": 0.025, "mean_absolute_difference_as_percent_of_the_mean_size": 2.8, "mean_absolute_difference_in_changes_between_members_as_percent_of_their_mean_size": 1.0}, "optB88-vdW against rev-vdW-DF2": {"on_each_member's_sign": {"agree": 15, "disagree": 0, "too_close_to_tell": 1}, "on_each_pair's_order": {"agree": 85, "disagree": 0, "too_close_to_tell": 35}, "mean_difference": 0.00125, "mean_absolute_difference_as_percent_of_the_mean_size": 0.6, "mean_absolute_difference_in_changes_between_members_as_percent_of_their_mean_size": 1.0}, "BEEF-vdW against rev-vdW-DF2": {"on_each_member's_sign": {"agree": 15, "disagree": 0, "too_close_to_tell": 1}, "on_each_pair's_order": {"agree": 85, "disagree": 0, "too_close_to_tell": 35}, "mean_difference": 0.0769, "mean_absolute_difference_as_percent_of_the_mean_size": 8.7, "mean_absolute_difference_in_changes_between_members_as_percent_of_their_mean_size": 1.5}}}]}